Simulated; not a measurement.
{"formula": "LuY7O12", "space_group": "I2_12_12_1", "property": "elastic stiffness", "method": {"name": "r²SCAN, from the stresses under strains of about 1% with the atoms relaxed, at 0 K", "program": "dft", "known_error": "In our tests of r²SCAN on semiconductors and insulators without moments, the bulk modulus was typically 6% from the measured one (167 crystals), and the shear modulus 4%, mostly too high (57)."}, "notes": ["The constants are the independent ones, in Voigt's notation, with x along a and y in the plane of a and b.", "The first three moduli are a polycrystal's, as Hill's means of Reuss's and Voigt's bounds, and they give the sound speeds and the Debye temperature. The hydrostatic bulk modulus is a single crystal's, in the limit of zero pressure. The minimum conductivity is Cahill's estimate of what vibrations alone would carry in the same solid fully disordered, at high temperature, and isn't the crystal's.", "An elastically stable crystal can still have unstable vibrations.", "The remaining notes are on the crystal's structure and ground state.", "The gap in r²SCAN is typically 20 to 30% too narrow, by our tests."], "values": {"bulk_modulus_GPa": 151, "shear_modulus_GPa": 67.1, "young_modulus_GPa": 175, "poisson_ratio": 0.31, "elastically_stable": true, "elastic_constants_GPa": {"C11": 225, "C12": 113, "C13": 113, "C22": 226, "C23": 113, "C33": 226, "C44": 75.0, "C55": 75.6, "C66": 76.0}, "density_g_per_cm3": 5.55, "hydrostatic_bulk_modulus_GPa": 151, "bulk_modulus_bounds_GPa": [151, 151], "shear_modulus_bounds_GPa": [66.4, 67.8], "universal_anisotropy_index": 0.1, "bulk_over_shear_modulus": 2.25, "young_moduli_along_x_y_z_GPa": [149, 150, 150], "linear_compressibilities_along_x_y_z_per_TPa": [2.22, 2.2, 2.2], "longitudinal_sound_speed_km_per_s": 6.58, "transverse_sound_speed_km_per_s": 3.48, "mean_sound_speed_km_per_s": 3.89, "debye_temperature_K": 471, "minimum_lattice_thermal_conductivity_W_per_m_K": 1.2}, "structure": {"cell": {"a": 10.577, "b": 10.575, "c": 10.584}, "sites": [["Lu", "4a", 0.033, 0, 0.25], ["Y", "4a", 0.5325, 0, 0.25], ["Y", "4b", 0.25, 0.0313, 0], ["Y", "4b", 0.25, 0.5325, 0], ["Y", "4c", 0, 0.25, 0.4664], ["Y", "4c", 0, 0.25, 0.9685], ["Y", "8d", 0.2485, 0.2502, 0.2491], ["O", "8d", 0.1069, 0.1487, 0.1215], ["O", "8d", 0.1101, 0.3478, 0.6199], ["O", "8d", 0.1181, 0.3929, 0.3466], ["O", "8d", 0.1205, 0.1093, 0.8487], ["O", "8d", 0.1512, 0.1199, 0.3894], ["O", "8d", 0.1518, 0.3796, 0.8912]], "relaxed_in": "r²SCAN", "starting_structure": "a guess, made by putting other elements into another crystal's structure, and relaxing or resizing it with learned potentials"}, "ground_state": {"method": "r²SCAN", "program": "dft", "energy_above_hull_meV_per_atom": 1, "magnetic_order": "none"}, "run_times": {"this_property": ["r²SCAN relaxation in a fixed cell for the elastic constants, 7 runs (40 atoms, 32 k-points): from 29 s (3 steps) to 62 s (5 steps) on 16 vCPUs (AMD EPYC), summing to 6.2 min."]}}